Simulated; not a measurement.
{"material": "Fddd Ag₂SO₄(111) on I4₁/amd HfSiO₄(110)", "family": "junctions of semiconductors and insulators", "design": {"substrate": "HfSiO4", "film": "Ag2SO4", "fit": 1}, "method": "One abrupt interface between two stoichiometric slabs in vacuum, at 0 K, with the film strained to the substrate. Indices are on the axes of each space group's standard setting. Each crystal was relaxed beforehand in r²SCAN+rVV10 in VASP. The learned potential PET-MAD ranked its faces and endings, and with D3 chose the arrangement, and but for magnetic metals and some other magnets set the film's thinning and inner displacements and each slab's far face, which DFT holds as they are. r²SCAN+rVV10 in our DFT code (PAW, 480 eV, dipole correction) relaxed up to 6 Å on each side of the interface, and the same atoms of each slab alone, for up to three pairs of endings. The values are those of the pair with the highest work of separation less the cost of its two cuts, which is the potential's less what the bare slabs gain in DFT. Band edges are those of the unstrained bulk crystals in HSE06, plus any spin–orbit shift from r²SCAN in VASP, lined up by the atoms' potentials in each slab's middle, and followed to the interface along any field there.", "check_against_measurements": {"summary": "The valence offsets were compared with published measurements on 103 pairs, whatever face was measured, and the conduction offsets on 40, many of them derived from measured gaps. They were 0.91 and 0.93 eV off (root mean square). Half of the valence offsets were within 0.38 eV, but 19 missed by over 1 eV, and the worst by 3.9 eV. Sorted afterwards, those with a face that is said to be made neutral by a partly filled plane, or with a warning of a field, did no better than predicting no change, and those with a gap of over 6 eV were about 1.2 eV off. The work and the dipole are unchecked. About a fifth of the library was added after this comparison: most of its magnets, ordered alloys and semimetals, every crystal of over 24 atoms, and those with Pr, Nd or a noble gas.", "properties": {"valence offset": {"bar": "missed, with a mean error in a change of 0.92 eV, against a bar of 0.35 and 1.76 for predicting no change", "least_change_taken_as_resolved": "0.95 eV"}, "conduction offset": {"bar": "missed, with a mean error in a change of 0.70 eV, against a bar of 0.35 and 1.42 for predicting no change", "least_change_taken_as_resolved": "0.95 eV"}}}, "known_limit": "Our DFT code often warns that a k-mesh, which is shifted off Γ, lacks the crystal's symmetry. For 107 bulk crystals with that warning, the HSE06 gaps were within 0.1 eV of VASP's. Its effect on the slabs is untested.", "warnings": ["Nothing tests how far the two crystals would react in time, or whether this interface could be grown. Other faces, endings or oxygen contents can give very different values."], "caution": "Some of these results are doubtful; see the notes after them.", "substrate": {"formula": "HfSiO4", "space_group": "I4_1/amd", "lattice_lengths_A": [6.557, 6.557, 5.963], "face": "(110)", "cells_in_the_ending": 1, "outer_planes_before_relaxing": "O₂, HfSi at 0.9 Å, O₂ at 1.7 Å, O₂ at 2.3 Å", "on_the_relaxed_bare_face": "each element's outermost atom lies at a depth of 0.0 Å for O, 0.8 Å for Si and 1.0 Å for Hf", "hse06_gap_eV": 7.29, "r2scan_rvv10_gap_without_spin_orbit_coupling_eV": 6.06, "spin_orbit_coupling_included": true, "bare_ionisation_energy_eV": 9.47, "bare_electron_affinity_eV": 2.18}, "film": {"formula": "Ag2SO4", "space_group": "Fddd", "lattice_lengths_A": [5.774, 10.155, 12.617], "face": "(111)", "cells_in_the_ending": 1, "outer_planes_before_relaxing": "Ag, O₂ at 0.8 Å, AgO₂ at 1.3 Å, S at 1.5 Å", "on_the_relaxed_bare_face": "each element's outermost atom lies at a depth of 0.0 Å for O, 0.0 Å for Ag and 0.9 Å for S", "note": "The lattice lengths are the unstrained crystal's, and the bare levels the strained film's.", "hse06_gap_eV": 3.16, "r2scan_rvv10_gap_without_spin_orbit_coupling_eV": 1.77, "spin_orbit_coupling_included": true, "bare_ionisation_energy_eV": 6.65, "bare_electron_affinity_eV": 3.49}, "fit": "2 cells of Ag₂SO₄(111) on 3 of HfSiO₄(110), with [1-10] along [001], in 82.9 Å² and 256 atoms; the film is strained by +2.6% and +1.9% in the plane and −3.8% along its normal", "values": {"valence_offset_eV": 1.31, "conduction_offset_eV": -2.82, "work_of_separation_J_per_m2": 0.91, "shortest_distance_across_A": 2.15, "interface_dipole_eV": -1.51, "alignment": "straddling (type I), with the lower conduction edge in Ag₂SO₄ and the higher valence edge in Ag₂SO₄"}, "standard_errors": {}, "definitions": {"valence_offset_eV": "The film's valence edge less the substrate's.", "conduction_offset_eV": "The film's conduction edge less the substrate's.", "work_of_separation_J_per_m2": "The energy to part the interface into two relaxed slabs, with the film still strained.", "shortest_distance_across_A": "The shortest distance between an atom of the substrate and one of the film.", "interface_dipole_eV": "How far joining raises the film's levels against the substrate's, from where a common vacuum level puts them."}, "search": ["the learned potential PET-MAD, with D3's dispersion, relaxed 32 placings, and has a work of separation of 0.91 J/m² for this one", "HfSiO₄ ends, before relaxing and in one cell of its face, in O₂, HfSi at 0.9 Å, O₂ at 1.7 Å, O₂ at 2.3 Å", "Ag₂SO₄ ends, before relaxing and in one cell of its face, in Ag, O₂ at 0.8 Å, AgO₂ at 1.3 Å, S at 1.5 Å"], "other_endings": [], "bonding": "shortest distance across 2.15 Å (Ag–O, the film's atom first); contacts within 1.17 times their covalent radii and 0.7 Å of both atoms' shortest: Ag–O 7.2 per nm² at 2.15–2.46 Å, O–Hf 4.8 per nm² at 2.21–2.40 Å, S–Hf 1.2 per nm² at 2.99 Å", "structure": {"cell_A": [[3.225, 5.015, 0.0], [-13.312, 5.015, 0.0], [0.0, 0.0, 50.4]], "symbols": "O O Hf Si O O O O Hf Si O O O O Hf Si O O O O Hf Si O O O O Hf Si O O O O Hf Si O O O O Hf Si O O O O Hf Si O O O O Hf Si O O O O Hf Si O O O O Hf Si O O O O Hf Si O O O O Hf Si O O O O Hf Si O O O O Hf Si O O O O Hf Si O O O O Hf Si O O O O Hf Si O O O O Hf Si O O O O Hf Si O O O O Hf Si O O O O Hf Si O O O O Hf Si O O O O Hf Si O O Ag O O Ag O O S S O O Ag O O Ag Ag O O Ag O O S S O O Ag O O Ag Ag O O Ag O O S S O O Ag O O Ag Ag O O Ag O O S S O O Ag O O Ag Ag O O Ag O O S S O O Ag O O Ag Ag O O Ag O O S S O O Ag O O Ag Ag O O Ag O O S S O O Ag O O Ag Ag O O Ag O O S S O O Ag O O Ag", "substrate_atoms": 144, "positions_from_the_learned_potential_A": [[-3.63, 6.09, 7.16], [-8.72, 8.94, 7.15], [-5.05, 5.01, 8.21], [-3.43, 7.52, 7.95], [-4.78, 7.23, 8.9], [-7.61, 7.83, 8.92], [-6.48, 5.44, 9.59], [-9.13, 4.59, 9.6], [-6.19, 7.52, 10.41], [-2.29, 5.02, 10.45], [-7.93, 6.38, 11.3], [-7.66, 3.65, 11.3], [-7.19, 8.67, 11.89], [-5.18, 6.38, 11.89], [-6.66, 2.51, 12.76], [-5.04, 5.02, 12.76], [-11.86, 4.57, 13.61], [-3.74, 5.46, 13.61], [-4.88, 7.96, 14.22], [-7.49, 7.08, 14.22], [-2.29, 5.02, 15.07], [-6.19, 7.52, 15.07], [-9.55, 3.88, 15.93], [-6.05, 6.15, 15.93], [-3.29, 6.15, 16.53], [-9.08, 8.89, 16.53], [-5.04, 5.02, 17.39], [-6.66, 2.51, 17.39], [-4.74, 7.08, 18.25], [-7.64, 7.96, 18.25], [-6.5, 5.46, 18.85], [-9.1, 4.57, 18.85], [-6.19, 7.52, 19.71], [-2.29, 5.02, 19.71], [-7.93, 6.38, 20.57], [-7.65, 3.65, 20.56], [-7.19, 8.67, 21.18], [-5.17, 6.38, 21.17], [-6.66, 2.52, 22.04], [-5.04, 5.02, 22.03], [-11.88, 4.57, 22.89], [-3.75, 5.46, 22.91], [-4.89, 7.91, 23.49], [-7.55, 7.14, 23.54], [-7.75, 4.98, 24.31], [-6.22, 7.55, 24.42], [-9.42, 3.95, 25.2], [-6.23, 6.13, 25.21], [-9.14, 6.09, 7.16], [-0.93, 3.93, 7.15], [-10.56, 5.01, 8.21], [-8.94, 7.52, 7.95], [-10.29, 7.23, 8.9], [0.19, 2.81, 8.92], [-11.99, 5.44, 9.59], [1.9, 4.59, 9.6], [1.61, 2.51, 10.41], [-7.8, 5.02, 10.45], [-0.13, 1.36, 11.3], [-9.95, 8.67, 11.3], [0.61, 3.65, 11.89], [-10.69, 6.38, 11.89], [-8.94, 7.52, 12.76], [-10.56, 5.02, 12.76], [-0.84, 4.57, 13.61], [-9.25, 5.46, 13.61], [-10.4, 7.96, 14.22], [0.31, 2.07, 14.22], [-7.8, 5.02, 15.07], [1.61, 2.51, 15.07], [1.47, 3.88, 15.93], [-11.56, 6.15, 15.93], [-8.8, 6.15, 16.53], [-1.28, 3.88, 16.53], [-10.56, 5.02, 17.39], [-8.94, 7.52, 17.39], [-10.25, 7.08, 18.25], [0.16, 2.95, 18.25], [-12.01, 5.46, 18.85], [1.92, 4.57, 18.85], [1.61, 2.51, 19.71], [-7.8, 5.02, 19.71], [-0.14, 1.37, 20.56], [-9.95, 8.66, 20.57], [0.6, 3.65, 21.19], [-10.71, 6.38, 21.2], [-8.94, 7.52, 22.04], [-10.56, 5.01, 22.06], [-0.86, 4.59, 22.9], [-9.24, 5.44, 22.89], [-10.32, 7.91, 23.57], [0.29, 2.04, 23.48], [3.2, 5.0, 24.35], [-11.68, 7.45, 24.36], [1.44, 3.87, 25.07], [-11.64, 6.06, 25.18], [-1.34, 1.08, 7.16], [-6.44, 3.93, 7.15], [0.47, 5.01, 8.21], [-1.14, 2.51, 7.95], [-2.49, 2.21, 8.9], [-5.32, 2.81, 8.92], [-0.97, 5.44, 9.59], [-3.61, 4.59, 9.6], [-3.9, 2.51, 10.41], [-0.0, 0.0, 10.45], [-2.42, 6.38, 11.3], [-2.15, 3.65, 11.3], [-4.91, 3.65, 11.89], [-2.89, 1.36, 11.89], [-1.14, 2.51, 12.76], [0.47, 5.02, 12.76], [-6.35, 4.57, 13.61], [1.77, 5.46, 13.61], [-2.6, 2.95, 14.22], [-5.2, 2.07, 14.22], [3.22, 5.02, 15.07], [-3.9, 2.51, 15.07], [-4.04, 3.88, 15.93], [-0.54, 6.15, 15.93], [-1.0, 1.14, 16.53], [-6.8, 3.88, 16.53], [0.47, 5.02, 17.39], [-1.14, 2.51, 17.39], [-2.45, 2.07, 18.25], [-5.35, 2.95, 18.25], [-0.98, 5.46, 18.85], [-3.59, 4.57, 18.85], [-3.9, 2.51, 19.71], [3.22, 5.02, 19.71], [-2.43, 6.38, 20.58], [-2.15, 3.65, 20.56], [-4.9, 3.66, 21.17], [-2.9, 1.36, 21.18], [-1.14, 2.5, 22.03], [0.46, 5.02, 22.05], [-6.37, 4.58, 22.86], [1.77, 5.46, 22.9], [-2.55, 2.92, 23.5], [-5.2, 2.17, 23.52], [-2.32, 5.08, 24.33], [-3.84, 2.49, 24.41], [-3.71, 3.82, 25.36], [-0.65, 6.08, 25.2], [-3.33, 3.4, 43.16], [-1.63, 4.96, 42.92], [-5.28, 2.33, 43.25], [0.66, 4.4, 42.31], [-1.88, 1.69, 42.32], [-3.73, 5.92, 42.21], [-2.26, 6.2, 42.36], [-1.26, 1.97, 41.01], [0.16, 2.35, 41.17], [-1.67, 6.48, 41.01], [-4.24, 4.12, 40.63], [-1.37, 0.75, 40.16], [-1.97, 3.1, 40.32], [-0.27, 4.87, 39.65], [-3.24, 6.79, 39.19], [-4.65, 3.56, 38.39], [1.32, 3.4, 38.34], [-2.39, 2.73, 37.91], [-1.83, 5.32, 37.91], [-0.21, 1.65, 37.63], [1.21, 2.08, 37.67], [-1.29, 5.46, 36.53], [0.14, 5.88, 36.56], [-4.9, 4.73, 36.29], [2.32, 4.81, 36.29], [-1.39, 4.15, 35.85], [-2.08, 6.49, 35.8], [-3.46, 3.2, 35.14], [0.21, 2.92, 34.57], [2.05, 4.64, 33.91], [-1.86, 1.97, 33.85], [-2.35, 6.32, 33.42], [-5.01, 3.89, 33.42], [-0.17, 5.24, 33.14], [1.26, 5.66, 33.18], [-4.47, 4.03, 32.04], [-3.04, 4.45, 32.07], [-1.43, 0.79, 31.8], [-0.86, 3.38, 31.8], [-4.57, 2.72, 31.36], [1.39, 2.57, 31.33], [-3.56, 6.75, 30.62], [-2.86, 1.43, 30.04], [-1.3, 3.17, 29.36], [-1.73, 5.51, 29.84], [1.38, 2.82, 28.99], [1.52, 4.79, 27.91], [-3.48, 4.1, 28.89], [-2.04, 4.39, 28.9], [-0.45, 0.24, 27.27], [0.4, 0.83, 28.31], [-1.58, 4.79, 27.56], [-3.32, 1.89, 27.34], [-9.79, 9.21, 26.55], [-0.86, 1.22, 26.19], [-0.28, 3.54, 26.34], [-9.98, 5.91, 43.16], [-8.29, 7.47, 42.92], [-11.93, 4.84, 43.25], [-6.0, 6.9, 42.31], [-8.54, 4.2, 42.32], [-10.38, 8.43, 42.21], [-8.92, 8.71, 42.36], [-7.92, 4.48, 41.01], [-6.49, 4.86, 41.17], [-8.33, 8.99, 41.01], [-10.89, 6.63, 40.63], [-8.03, 3.25, 40.16], [-8.63, 5.6, 40.32], [-6.93, 7.38, 39.65], [-9.89, 9.3, 39.19], [-11.3, 6.07, 38.39], [-5.34, 5.91, 38.34], [-9.05, 5.24, 37.91], [-8.48, 7.82, 37.91], [-6.87, 4.16, 37.63], [-5.45, 4.59, 37.67], [-7.94, 7.97, 36.53], [-6.52, 8.39, 36.56], [-11.56, 7.24, 36.29], [-4.33, 7.31, 36.29], [-8.04, 6.65, 35.85], [-8.73, 9.0, 35.8], [-10.12, 5.71, 35.14], [-6.44, 5.43, 34.57], [-4.6, 7.15, 33.91], [-8.52, 4.47, 33.85], [-9.0, 8.82, 33.42], [-11.66, 6.39, 33.42], [-6.82, 7.75, 33.14], [-5.4, 8.17, 33.18], [-11.12, 6.54, 32.04], [-9.7, 6.96, 32.07], [-8.08, 3.3, 31.8], [-7.51, 5.88, 31.8], [-11.22, 5.22, 31.36], [-5.25, 5.07, 31.31], [-10.02, 9.33, 30.51], [-9.59, 3.85, 29.72], [-7.98, 5.5, 29.52], [-8.34, 7.91, 29.39], [-6.11, 4.14, 29.31], [-4.74, 7.42, 27.54], [-10.03, 6.38, 28.62], [-8.57, 6.62, 28.65], [-3.53, 7.55, 26.72], [-5.58, 2.67, 27.63], [-7.95, 6.61, 27.35], [-10.49, 4.87, 26.92], [-3.34, 6.37, 25.84], [-6.81, 3.74, 25.86], [-5.09, 5.08, 26.98]], "relaxed_positions_A": [[-3.63, 6.09, 7.16], [-8.72, 8.94, 7.15], [-5.05, 5.01, 8.21], [-3.43, 7.52, 7.95], [-4.78, 7.23, 8.9], [-7.61, 7.83, 8.92], [-6.48, 5.44, 9.59], [-9.13, 4.59, 9.6], [-6.19, 7.52, 10.41], [-2.29, 5.02, 10.45], [-7.93, 6.38, 11.3], [-7.66, 3.65, 11.3], [-7.19, 8.67, 11.89], [-5.18, 6.38, 11.89], [-6.66, 2.51, 12.76], [-5.04, 5.02, 12.76], [-11.86, 4.57, 13.61], [-3.74, 5.46, 13.61], [-4.88, 7.96, 14.22], [-7.49, 7.08, 14.22], [-2.29, 5.02, 15.07], [-6.19, 7.52, 15.07], [-9.55, 3.88, 15.93], [-6.05, 6.15, 15.93], [-3.29, 6.15, 16.53], [-9.08, 8.89, 16.53], [-5.04, 5.02, 17.39], [-6.66, 2.51, 17.39], [-4.74, 7.08, 18.25], [-7.64, 7.96, 18.25], [-6.5, 5.46, 18.85], [-9.1, 4.57, 18.85], [-6.19, 7.52, 19.71], [-2.29, 5.02, 19.71], [-7.93, 6.38, 20.57], [-7.65, 3.65, 20.57], [-7.19, 8.67, 21.18], [-5.18, 6.38, 21.17], [-6.66, 2.52, 22.04], [-5.04, 5.02, 22.03], [-11.88, 4.57, 22.89], [-3.74, 5.46, 22.91], [-4.89, 7.91, 23.5], [-7.55, 7.15, 23.54], [-7.75, 4.99, 24.31], [-6.21, 7.55, 24.42], [-9.41, 3.96, 25.21], [-6.22, 6.13, 25.21], [-9.14, 6.09, 7.16], [-0.93, 3.93, 7.15], [-10.56, 5.01, 8.21], [-8.94, 7.52, 7.95], [-10.29, 7.23, 8.9], [0.19, 2.81, 8.92], [-11.99, 5.44, 9.59], [1.9, 4.59, 9.6], [1.61, 2.51, 10.41], [-7.8, 5.02, 10.45], [-0.13, 1.36, 11.3], [-9.95, 8.67, 11.3], [0.61, 3.65, 11.89], [-10.69, 6.38, 11.89], [-8.94, 7.52, 12.76], [-10.56, 5.02, 12.76], [-0.84, 4.57, 13.61], [-9.25, 5.46, 13.61], [-10.4, 7.96, 14.22], [0.31, 2.07, 14.22], [-7.8, 5.02, 15.07], [1.61, 2.51, 15.07], [1.47, 3.88, 15.93], [-11.56, 6.15, 15.93], [-8.8, 6.15, 16.53], [-1.28, 3.88, 16.53], [-10.56, 5.02, 17.39], [-8.94, 7.52, 17.39], [-10.25, 7.08, 18.25], [0.16, 2.95, 18.25], [-12.01, 5.46, 18.85], [1.92, 4.57, 18.85], [1.61, 2.51, 19.71], [-7.8, 5.02, 19.71], [-0.14, 1.37, 20.56], [-9.95, 8.66, 20.57], [0.61, 3.65, 21.19], [-10.71, 6.38, 21.2], [-8.94, 7.52, 22.04], [-10.56, 5.01, 22.05], [-0.86, 4.59, 22.9], [-9.23, 5.45, 22.89], [-10.31, 7.91, 23.58], [0.3, 2.04, 23.48], [3.2, 5.0, 24.34], [-11.68, 7.45, 24.36], [1.44, 3.88, 25.06], [-11.65, 6.06, 25.19], [-1.34, 1.08, 7.16], [-6.44, 3.93, 7.15], [0.47, 5.01, 8.21], [-1.14, 2.51, 7.95], [-2.49, 2.21, 8.9], [-5.32, 2.81, 8.92], [-0.97, 5.44, 9.59], [-3.61, 4.59, 9.6], [-3.9, 2.51, 10.41], [-0.0, 0.0, 10.45], [-2.42, 6.38, 11.3], [-2.15, 3.65, 11.3], [-4.91, 3.65, 11.89], [-2.89, 1.36, 11.89], [-1.14, 2.51, 12.76], [0.47, 5.02, 12.76], [-6.35, 4.57, 13.61], [1.77, 5.46, 13.61], [-2.6, 2.95, 14.22], [-5.2, 2.07, 14.22], [3.22, 5.02, 15.07], [-3.9, 2.51, 15.07], [-4.04, 3.88, 15.93], [-0.54, 6.15, 15.93], [-1.0, 1.14, 16.53], [-6.8, 3.88, 16.53], [0.47, 5.02, 17.39], [-1.14, 2.51, 17.39], [-2.45, 2.07, 18.25], [-5.35, 2.95, 18.25], [-0.98, 5.46, 18.85], [-3.59, 4.57, 18.85], [-3.9, 2.51, 19.71], [3.22, 5.02, 19.71], [-2.43, 6.38, 20.58], [-2.15, 3.65, 20.57], [-4.89, 3.66, 21.17], [-2.9, 1.36, 21.18], [-1.14, 2.5, 22.03], [0.46, 5.02, 22.05], [-6.36, 4.58, 22.86], [1.78, 5.46, 22.89], [-2.54, 2.91, 23.51], [-5.19, 2.17, 23.51], [-2.32, 5.08, 24.33], [-3.84, 2.49, 24.41], [-3.71, 3.81, 25.36], [-0.65, 6.07, 25.19], [-3.32, 3.39, 43.12], [-1.62, 4.95, 42.89], [-5.27, 2.32, 43.22], [0.66, 4.39, 42.27], [-1.88, 1.68, 42.29], [-3.72, 5.91, 42.18], [-2.26, 6.19, 42.32], [-1.25, 1.96, 40.97], [0.17, 2.34, 41.14], [-1.67, 6.47, 40.98], [-4.23, 4.11, 40.6], [-1.36, 0.74, 40.13], [-1.96, 3.09, 40.28], [-0.26, 4.86, 39.62], [-3.23, 6.78, 39.16], [-4.64, 3.55, 38.36], [1.32, 3.39, 38.3], [-2.39, 2.72, 37.87], [-1.82, 5.31, 37.87], [-0.2, 1.64, 37.6], [1.22, 2.07, 37.63], [-1.28, 5.45, 36.5], [0.14, 5.87, 36.53], [-4.9, 4.72, 36.26], [2.33, 4.8, 36.25], [-1.38, 4.14, 35.82], [-2.07, 6.48, 35.77], [-3.45, 3.19, 35.1], [0.22, 2.91, 34.53], [2.06, 4.63, 33.87], [-1.86, 1.96, 33.82], [-2.34, 6.31, 33.39], [-5.0, 3.87, 33.39], [-0.16, 5.23, 33.11], [1.26, 5.65, 33.14], [-4.46, 4.02, 32.01], [-3.04, 4.44, 32.04], [-1.42, 0.78, 31.77], [-0.85, 3.37, 31.77], [-4.56, 2.7, 31.33], [1.4, 2.56, 31.3], [-3.55, 6.74, 30.61], [-2.87, 1.44, 30.03], [-1.34, 3.16, 29.35], [-1.73, 5.52, 29.81], [1.38, 2.81, 28.93], [1.51, 4.82, 27.94], [-3.52, 4.13, 28.9], [-2.07, 4.39, 28.89], [-0.45, 0.26, 27.29], [0.4, 0.83, 28.33], [-1.62, 4.76, 27.53], [-3.33, 1.87, 27.33], [-9.8, 9.21, 26.57], [-0.86, 1.24, 26.21], [-0.23, 3.55, 26.37], [-9.97, 5.89, 43.12], [-8.28, 7.46, 42.89], [-11.93, 4.83, 43.22], [-5.99, 6.89, 42.27], [-8.53, 4.19, 42.29], [-10.38, 8.42, 42.18], [-8.91, 8.7, 42.32], [-7.91, 4.47, 40.97], [-6.48, 4.85, 41.14], [-8.32, 8.98, 40.98], [-10.89, 6.62, 40.6], [-8.02, 3.24, 40.13], [-8.62, 5.59, 40.28], [-6.92, 7.37, 39.62], [-9.88, 9.29, 39.16], [-11.3, 6.06, 38.36], [-5.33, 5.89, 38.3], [-9.04, 5.23, 37.87], [-8.47, 7.81, 37.87], [-6.86, 4.15, 37.6], [-5.44, 4.58, 37.63], [-7.94, 7.96, 36.5], [-6.51, 8.38, 36.53], [-11.55, 7.23, 36.26], [-4.33, 7.3, 36.25], [-8.04, 6.64, 35.82], [-8.72, 8.99, 35.77], [-10.11, 5.7, 35.1], [-6.44, 5.42, 34.53], [-4.6, 7.14, 33.87], [-8.51, 4.46, 33.82], [-9.0, 8.81, 33.39], [-11.65, 6.38, 33.39], [-6.82, 7.73, 33.11], [-5.39, 8.16, 33.14], [-11.12, 6.53, 32.01], [-9.69, 6.95, 32.04], [-8.08, 3.29, 31.77], [-7.51, 5.87, 31.77], [-11.22, 5.21, 31.33], [-5.25, 5.06, 31.28], [-10.02, 9.31, 30.5], [-9.59, 3.85, 29.7], [-7.98, 5.51, 29.49], [-8.35, 7.91, 29.37], [-6.13, 4.14, 29.3], [-4.75, 7.41, 27.53], [-10.05, 6.38, 28.59], [-8.58, 6.63, 28.63], [-3.53, 7.55, 26.72], [-5.59, 2.66, 27.64], [-7.97, 6.63, 27.32], [-10.52, 4.77, 26.96], [-3.33, 6.38, 25.83], [-6.8, 3.75, 25.87], [-5.07, 5.08, 26.98]], "largest_force_eV_per_A": 0.068}, "notes_on_the_results": {"warnings": ["The joined cell has rearranged, moving an atom of O in Ag₂SO₄ by 1.9 Å, and another search could end elsewhere."]}, "run_times": ["structure search with the learned potential PET-MAD and D3 (256 atoms): 1,365 s on 16 vCPUs (AMD EPYC).", "r²SCAN+rVV10 potentials and edges of a bulk crystal in our DFT code, 2 runs (12 to 14 atoms): 7 s each on 16 vCPUs (AMD EPYC).", "HSE06 band edges of a bulk crystal in our DFT code, 2 runs (12 to 14 atoms): 24 to 29 s each on 16 vCPUs (AMD EPYC, Intel Xeon).", "r²SCAN+rVV10 relaxation of a slab in our DFT code, 3 runs (112 to 256 atoms): 202 to 1,215 s each on 16 vCPUs (Intel Xeon).", "r²SCAN+rVV10 single point of a slab in our DFT code, 3 runs (112 to 256 atoms): 119 to 698 s each on 16 vCPUs (Intel Xeon)."]}